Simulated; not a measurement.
{"formula": "HfSnF6", "space_group": "P2/c", "property": "Bader charges", "method": {"name": "r²SCAN+rVV10, with Bader's analysis of the density", "program": "our DFT code", "known_error": "In our tests on over 100 crystals, our DFT code's and VASP's mean charges of an element differed by 0.01 e in the median, and by about 0.3 e at most, in perchlorates, where our DFT code's match a calculation with all the electrons."}, "notes": ["A Bader charge is not an oxidation state: in a salt it's usually smaller, and in an alloy it also counts how the atoms share the space.", "Our own script averages the atoms' charges, and gives any maximum of the density on a bond between two like atoms of a non-metal or metalloid to those atoms.", "The values leave out spin–orbit coupling.", "The remaining notes are on the crystal's structure and ground state.", "The gap of a halide in r²SCAN+rVV10 is typically 25 to 35% too narrow, by our tests."], "caution": "The crystal's structure or ground state is in some doubt; see the notes after the results.", "values": {"mean_charges_e": {"Hf": 2.94, "Sn": 1.69, "F": -0.77}, "mean_basin_volumes_Å3": {"Hf": 9.3, "Sn": 19.2, "F": 13.0}}, "structure": {"cell": {"a": 6.585, "b": 5.128, "c": 7.276, "beta": 119.88}, "sites": [["Hf", "2e", 0, 0.0206, 0.25], ["Sn", "2f", 0.5, 0.5297, 0.25], ["F", "4g", 0.1072, 0.1939, 0.0266], ["F", "4g", 0.2343, 0.3066, 0.4151], ["F", "4g", 0.3067, 0.1682, 0.81]], "relaxed_in": "r²SCAN+rVV10", "starting_structure": "a guess, made by putting other elements into another crystal's structure, and relaxing or resizing it with learned potentials"}, "ground_state": {"method": "r²SCAN+rVV10", "program": "our DFT code", "energy_above_hull_meV_per_atom": 0, "magnetic_order": "none"}, "notes_on_the_results": {"notes": ["The remaining notes are on the crystal's structure and ground state.", "Learned potentials relaxed some other structures of this formula and put them higher, and DFT didn't calculate them, so one may still be lower."]}, "run_times": {"this_property": ["Our DFT code, r²SCAN+rVV10 single point with Bader charges (16 atoms, 180 k-points): 13 s on 16 vCPUs (AMD EPYC)."]}}